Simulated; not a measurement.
{"series": "Ordered monolayers: R = octadecyl; bare monoclinic ZrO₂(-111); 4.51 molecules per nm²", "what_changes": "the head", "about": "These values are gathered from the members' own records, and the series may have further members that aren't given here. A pair of members is compared in the methods that have both. The methods disagree on it if two put it in opposite orders, each by more than any stated margin, and it's otherwise too close to tell if one is within that margin. Signs are counted likewise. A percentage is null where the mean size is within the margin. Agreement between methods doesn't show that they're right.", "quantities": [{"quantity": "the energy of the equation, per molecule, in eV", "methods_and_checks": ["Plane-wave PAW DFT in VASP 6.6.1, at 0 K with no vibrations. rev-vdW-DF2 relaxed the structures, and r²SCAN+rVV10, optB88-vdW and BEEF-vdW are single points on those. These calculations missed our marks against measured monolayers, as their changes of work function are off by 69 to 87%, mostly too negative, and their energies are unchecked. A second, harder search of 55 random layers found a packing over 0.1 eV lower for 3 of them, by up to 0.3 eV (16%). It moved their changes of work function, which depend strongly on the packing, by about 0.14 eV (12%) on average, and by up to 1.6 eV."], "members": [{"member": "R–COOH → RCOO* + H*", "rev-vdW-DF2": -3.35, "r²SCAN+rVV10": -3.6, "optB88-vdW": -4.11, "BEEF-vdW": -2.46}, {"member": "R–NH₂ → RNH₂*", "rev-vdW-DF2": -2.39, "r²SCAN+rVV10": -2.54, "optB88-vdW": -3.09, "BEEF-vdW": -1.61}, {"member": "R–OH → RO* + H*", "note": "Protons moved as it relaxed. In each cell the molecules have given 1 to the face, where by the equation they give 2. The values are of the relaxed structure.", "rev-vdW-DF2": -2.69, "r²SCAN+rVV10": -2.88, "optB88-vdW": -3.38, "BEEF-vdW": -1.79}, {"member": "R–PO(OH)₂ → RPO₃H* + H*", "note": "A proton has passed between the cell's heads, which hold 0 and 2 acidic H, so the equation gives only their average form.", "rev-vdW-DF2": -3.92, "r²SCAN+rVV10": -4.22, "optB88-vdW": -4.68, "BEEF-vdW": -2.81}, {"member": "R–SH → RS* + H*", "note": "Protons moved as it relaxed. In each cell the molecules have given 1 to the face, where by the equation they give 2. The values are of the relaxed structure.", "rev-vdW-DF2": -2.53, "r²SCAN+rVV10": -2.71, "optB88-vdW": -3.22, "BEEF-vdW": -1.59}, {"member": "R–SO₃H → RSO₃* + H*", "rev-vdW-DF2": -3.62, "r²SCAN+rVV10": -3.95, "optB88-vdW": -4.39, "BEEF-vdW": -2.65}], "agreement": {"margin": 0.1, "all methods": {"on_each_member's_sign": {"agree": 6, "disagree": 0}, "on_each_pair's_order": {"agree": 14, "disagree": 0, "too_close_to_tell": 1}}, "r²SCAN+rVV10 against rev-vdW-DF2": {"on_each_member's_sign": {"agree": 6, "disagree": 0}, "on_each_pair's_order": {"agree": 15, "disagree": 0}, "mean_difference": -0.233, "mean_absolute_difference_as_percent_of_the_mean_size": 7.6, "mean_absolute_difference_in_changes_between_members_as_percent_of_their_mean_size": 11.4}, "optB88-vdW against rev-vdW-DF2": {"on_each_member's_sign": {"agree": 6, "disagree": 0}, "on_each_pair's_order": {"agree": 15, "disagree": 0}, "mean_difference": -0.728, "mean_absolute_difference_as_percent_of_the_mean_size": 23.6, "mean_absolute_difference_in_changes_between_members_as_percent_of_their_mean_size": 5.8}, "BEEF-vdW against rev-vdW-DF2": {"on_each_member's_sign": {"agree": 6, "disagree": 0}, "on_each_pair's_order": {"agree": 14, "disagree": 0, "too_close_to_tell": 1}, "mean_difference": 0.932, "mean_absolute_difference_as_percent_of_the_mean_size": 30.2, "mean_absolute_difference_in_changes_between_members_as_percent_of_their_mean_size": 16.7}}}, {"quantity": "the change of work function, in eV", "methods_and_checks": ["Plane-wave PAW DFT in VASP 6.6.1, at 0 K with no vibrations. rev-vdW-DF2 relaxed the structures, and r²SCAN+rVV10, optB88-vdW and BEEF-vdW are single points on those. These calculations missed our marks against measured monolayers, as their changes of work function are off by 69 to 87%, mostly too negative, and their energies are unchecked. A second, harder search of 55 random layers found a packing over 0.1 eV lower for 3 of them, by up to 0.3 eV (16%). It moved their changes of work function, which depend strongly on the packing, by about 0.14 eV (12%) on average, and by up to 1.6 eV."], "members": [{"member": "R–COOH → RCOO* + H*", "rev-vdW-DF2": -1.33, "r²SCAN+rVV10": -1.31, "optB88-vdW": -1.31, "BEEF-vdW": -1.2}, {"member": "R–NH₂ → RNH₂*", "rev-vdW-DF2": -2.45, "r²SCAN+rVV10": -2.45, "optB88-vdW": -2.46, "BEEF-vdW": -2.43}, {"member": "R–OH → RO* + H*", "note": "Protons moved as it relaxed. In each cell the molecules have given 1 to the face, where by the equation they give 2. The values are of the relaxed structure.", "rev-vdW-DF2": -1.25, "r²SCAN+rVV10": -1.22, "optB88-vdW": -1.25, "BEEF-vdW": -1.17}, {"member": "R–PO(OH)₂ → RPO₃H* + H*", "note": "A proton has passed between the cell's heads, which hold 0 and 2 acidic H, so the equation gives only their average form.", "rev-vdW-DF2": -1.05, "r²SCAN+rVV10": -0.99, "optB88-vdW": -1.04, "BEEF-vdW": -0.94}, {"member": "R–SH → RS* + H*", "note": "Protons moved as it relaxed. In each cell the molecules have given 1 to the face, where by the equation they give 2. The values are of the relaxed structure.", "rev-vdW-DF2": -0.54, "r²SCAN+rVV10": -0.49, "optB88-vdW": -0.54, "BEEF-vdW": -0.48}, {"member": "R–SO₃H → RSO₃* + H*", "rev-vdW-DF2": -0.4, "r²SCAN+rVV10": -0.31, "optB88-vdW": -0.39, "BEEF-vdW": -0.27}], "agreement": {"margin": 0.3, "all methods": {"on_each_member's_sign": {"agree": 5, "disagree": 0, "too_close_to_tell": 1}, "on_each_pair's_order": {"agree": 11, "disagree": 0, "too_close_to_tell": 4}}, "r²SCAN+rVV10 against rev-vdW-DF2": {"on_each_member's_sign": {"agree": 6, "disagree": 0}, "on_each_pair's_order": {"agree": 11, "disagree": 0, "too_close_to_tell": 4}, "mean_difference": 0.0417, "mean_absolute_difference_as_percent_of_the_mean_size": 3.6, "mean_absolute_difference_in_changes_between_members_as_percent_of_their_mean_size": 4.6}, "optB88-vdW against rev-vdW-DF2": {"on_each_member's_sign": {"agree": 6, "disagree": 0}, "on_each_pair's_order": {"agree": 11, "disagree": 0, "too_close_to_tell": 4}, "mean_difference": 0.005, "mean_absolute_difference_as_percent_of_the_mean_size": 0.7, "mean_absolute_difference_in_changes_between_members_as_percent_of_their_mean_size": 1.5}, "BEEF-vdW against rev-vdW-DF2": {"on_each_member's_sign": {"agree": 5, "disagree": 0, "too_close_to_tell": 1}, "on_each_pair's_order": {"agree": 11, "disagree": 0, "too_close_to_tell": 4}, "mean_difference": 0.0883, "mean_absolute_difference_as_percent_of_the_mean_size": 7.5, "mean_absolute_difference_in_changes_between_members_as_percent_of_their_mean_size": 6.2}}}]}